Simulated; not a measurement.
{"title": "A molecule breaks one of a surface atom's bonds (the etchant: F₂; the proton's relay: none; the surface: Si(111), with one Cl on each top Si atom; the site: 1; the bond: to *Si (a back bond); the atom's end groups: Cl₃; the atom's bonds to the solid: 1; the earlier steps: 2 × Cl₂)", "sort": "a molecule breaks one of a surface atom's bonds", "series": [{"series": "A molecule breaks one of a surface atom's bonds (the proton's relay: none; the surface: Si(111), with one Cl on each top Si atom; the site: 1; the bond: to *Si (a back bond); the atom's end groups: Cl₃; the atom's bonds to the solid: 1; the earlier steps: 2 × Cl₂)", "what_changes": "the etchant", "here": "F₂"}, {"series": "A molecule breaks one of a surface atom's bonds (the etchant: F₂; the proton's relay: none; the atom's end groups: Cl₃; the atom's bonds to the solid: 1; the earlier steps: 2 × Cl₂; the kind of bond: one to the solid)", "what_changes": "the surface and its site", "here": "Si(111), with one Cl on each top Si atom; site 1; (*Si)SiCl₃; bond to *Si (a back bond)"}, {"series": "A molecule breaks one of a surface atom's bonds (the etchant: F₂; the proton's relay: none; the surface: Si(111), with one Cl on each top Si atom; the site: 1; the atom's end groups at first: Cl; the kind of bond: one to the solid; the earlier steps' gas: Cl₂)", "what_changes": "the number of earlier steps on that atom", "here": "2, (*Si)SiCl₃, bond to *Si (a back bond)"}], "method": "The structures were to be converged with r²SCAN+rVV10 on a slab, in VASP 6.6.1, after any search for them with a learned potential.", "no_result": "The step wasn't searched, since the product of the earlier step (*Si)₃SiCl + Cl₂(g) → (*Si)₂SiCl₂ + *SiCl rearranged as it relaxed. ", "run_times": ["search for the lowest product with the learned potential PET-MAD and D3(BJ), 2 runs (74 atoms): 162 to 206 s each on 16 vCPUs (AMD EPYC).", "r²SCAN+rVV10 relaxation in VASP, with the learned potential PET-MAD choosing the steps (72 atoms): 556 s on 16 vCPUs (AMD EPYC).", "r²SCAN+rVV10 single point in VASP, after a rough start in RPBE, 5 runs (72 to 74 atoms): 278 to 555 s each on 32 vCPUs (AMD EPYC, Intel Xeon).", "r²SCAN+rVV10 relaxation of a molecule in VASP, with the learned potential PET-MAD choosing the steps (2 atoms): 92 s on 8 vCPUs (AMD EPYC).", "r²SCAN+rVV10 single point of a molecule in VASP, after a rough start in RPBE (2 atoms): 130 s on 8 vCPUs (AMD EPYC).", "r²SCAN+rVV10 relaxation in VASP, with the learned potential PET-MAD choosing the steps, 4 runs (74 atoms): 327 to 717 s each on 32 vCPUs (AMD EPYC, Intel Xeon)."]}